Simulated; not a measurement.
{"formula": "RaSr4Se5", "space_group": "C2/m", "property": "effective masses", "method": {"name": "r²SCAN+rVV10 without spin–orbit coupling or phonons, as the bare bands' conductivity masses, averaged over each edge's carriers at 300 K", "program": "The DFT code and BoltzTraP2 26.3.1", "known_error": "In our tests against HSE06 with spin–orbit coupling, r²SCAN's mean masses were 8% off for the electrons of 12 semiconductors and 13% off for the holes of nine, which were mostly too light."}, "notes": ["A carrier's mass is the harmonic mean over directions.", "The distance to the next band is the least at one k-point, among the states within 0.1 eV of the edge.", "Spin–orbit coupling on its heavy atoms can change the masses markedly.", "Coordinates of k are in the reciprocal axes of the conventional cell.", "The remaining notes are on the crystal's structure and ground state.", "Nearly all the compounds of Ra from which the hull is built are copies of like elements' compounds, so a missing competing phase is likelier than usual.", "The gap in r²SCAN+rVV10 is typically 20 to 30% too narrow, by our tests.", "With spin–orbit coupling a gap in r²SCAN+rVV10 is usually too narrow, so it needn't be nearer the real one than the gap without."], "values": {"electron_mass_mₑ": 0.41, "electron_masses_by_direction_mₑ": {"along b": 0.39, "along [10−1]": 0.39, "at 21° from [101]": 0.46}, "electron_density_of_states_mass_mₑ": 0.85, "effective_density_of_conduction_states_at_300_K_per_cm3": 2e+19, "conduction_bottom_at": "zone-boundary point k = (1, 0, 0)", "distance_to_the_next_conduction_band_eV": 1.03, "hole_mass_mₑ": 0.88, "hole_masses_by_direction_mₑ": {"at 12° from [101]": 0.83, "along b": 0.89, "at 7° from [10−1]": 0.93}, "hole_density_of_states_mass_mₑ": 1.7, "effective_density_of_valence_states_at_300_K_per_cm3": 5.4e+19, "valence_top_at": "Γ", "distance_to_the_next_valence_band_eV": 0.0}, "structure": {"cell": {"a": 14.921, "b": 4.488, "c": 11.04, "beta": 119.52}, "sites": [["Ra", "2a", 0, 0, 0], ["Sr", "4i", 0.2007, 0, 0.7943], ["Sr", "4i", 0.402, 0, 0.5986], ["Se", "2c", 0, 0, 0.5], ["Se", "4i", 0.2043, 0, 0.3113], ["Se", "4i", 0.3921, 0, 0.108]], "relaxed_in": "r²SCAN+rVV10", "starting_structure": "a guess, made by putting other elements into another crystal's structure, with its cell estimated from like compounds, by learned potentials and a fit to DFT's volumes"}, "ground_state": {"method": "r²SCAN+rVV10", "program": "dft", "energy_above_hull_meV_per_atom": 22, "magnetic_order": "none"}, "run_times": {"this_property": ["r²SCAN+rVV10 single point with band energies, 6 runs (10 atoms, 30 k-points): from 7 s (bands at 53 k-points) to 52 s (bands at 286 k-points) on 16 vCPUs, summing to 2.8 min.", "BoltzTraP2, band interpolation and Boltzmann transport (10 atoms, 5 bands, 630 irreducible k-points): 27 s on 4 vCPUs (Intel Xeon).", "Together these used 47 vCPU-minutes."]}}